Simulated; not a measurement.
{"subject": "Diffusion of Si along the Σ5 (210)[001] symmetric tilt boundary of Cu (fcc)", "series": ["Solutes and the host's own atoms diffusing along the Σ5 (210)[001] symmetric tilt boundary of Cu (fcc), in which the moving element changes", "Diffusion of Si along grain boundaries of Cu (fcc), in which the boundary changes", "Diffusion of Si along the Σ5 (210)[001] symmetric tilt boundary of metals, in which the host changes"], "method": "Plane-wave PAW r²SCAN, at a cutoff of 450 eV, with no spin–orbit coupling, zero-point energy, tunnelling or entropy. The periodic cell has 180 sites and one defect, 8.8 Å from its images. Its size is fixed, as are the atoms at its second boundary, 12.3 Å away. The perfect crystal's cell has 108 sites, and meshes that are about as dense. A learned potential proposed the defect's forms and the hops between them, some of several atoms at once, within about 4.5 Å of the boundary. An optimiser of ours then relaxed on r²SCAN's forces the forms that might be lowest, and the forms and saddles of the lowest routes, aiming at 0.03 eV/Å, on 4 k-points and with a Gaussian smearing of 0.25 eV. Those runs had no spin. It passed by those of the host's hops that the potential, corrected by the case's DFT results, put about 0.3 eV or more under their route's top. Each relaxed hop was traced from end to end, in steps that move no atom by more than about 1 Å, so a short one may have no points but its ends and its top. No frequencies were calculated. Each energy is a single point on 27 k-points, with a search for lower electronic states, extrapolated from a smearing of 0.15 eV. There the program solves a few k-points and interpolates to the rest, and the search's trials take a coarser mesh. The other methods are such single points on r²SCAN's deciding structures, on 27 k-points, scaled to their own volume of Cu: PBEsol (360 eV, lengths × 0.9964) and RPBE (360 eV, lengths × 1.0269). Lengths, charges and moments are r²SCAN's. A route is a chain of hops that carries Si on without end, at least partly along the named direction, and its migration barrier is its highest point over that defect's lowest form. A guest and its vacancy or extra atom travel together, within about half the cell's width, so routes on which they part are left out. Each activation energy counts from the lowest state in its own cell, so where the boundary binds the mover it can have a higher one than the crystal and still carry more. An activation energy adds the cost of forming that defect from the lowest state of Si in the same cell, with the host's atoms taken from or given to the perfect crystal.", "known_errors": "In random cases without a gap, a second search, twice as hard and on another potential, changed the easiest direction's value by 0.03 eV on average (2% of the mean value), and by over 0.1 eV in 4 of 32, and the other direction's by 0.02 eV on average (1% of the mean value), and by over 0.1 eV in 3 of 32. In tests, mostly of metals' grain boundaries, a new search in a cell of about twice the area changed the easiest direction's value by 0.15 eV on average (8% of the mean value), and by over 0.1 eV in 7 of 12, and the other direction's by 0.13 eV on average (6% of the mean value), and by over 0.1 eV in 3 of 11. One ordered boundary or interface at 0 K isn't a real one, which is more disordered and has many routes.", "lab_check": "This sort missed its lab check, of activation energies in metals. Differences between guests in one metal were off by 0.41 eV, or 148% of their measured size. Differences between metals' self-diffusion were off by 0.50 eV, or 54% of their measured size. Most guests' measurements are of the triple product, which includes segregation, and were compared with the route's top over the guest in the perfect crystal. The median of three of our higher-energy boundaries stood for a polycrystal. Each was taken in its easiest direction, though a real polycrystal needs the harder ones too.", "clean_boundary": {"method": "r²SCAN", "crystal": "fcc", "sigma": 5, "disorientation_deg": 36.87, "energy_J_m2": 0.999, "excess_volume_A": 0.35, "work_of_separation_J_m2": 2.86, "roomiest_hole_radius_A": 2.02, "roomiest_hole_radius_in_the_bulk_A": 1.79, "repeat_in_coincidence_cells": 1, "found_by": "A search of 1,082 trials on interatomic potentials, ranked by the learned PET-MAD, varied the grains' slide, the boundary's number of atoms and its repeat, at the crystal's composition. r²SCAN relaxed the lowest candidates, and this is the lowest of those that ended soundly, or the simplest that ties with it."}, "in_the_perfect_crystal": [{"defect": "Si on a site", "searched": {"PET-MAD": {"starts": 5, "forms": 1}, "r²SCAN": {"forms": 1}}, "forms": [{"form": "A", "Si": {"neighbours_A": {"Cu": [2.52, 2.52, 2.52, 2.52, 2.52, 2.52, 2.52, 2.52, 2.52, 2.52, 2.52, 2.52]}, "next_atom_beyond_those_A": 3.6, "Voronoi_volume_A3": 11.3, "from_the_nearest_Cu_site_A": 0.0, "Bader_charge_e": 0.1}, "over_the_lowest_form_eV": {"r²SCAN": 0.0}}], "lowest_form_over_the_lowest_state_of_Si_here_eV": {"r²SCAN": 0.0, "PBEsol": 0.0, "RPBE": 0.0}}, {"defect": "Si in place of Cu, with one Cu vacancy", "searched": {"PET-MAD": {"starts": 20, "forms": 6, "paths": 10}, "r²SCAN": {"forms": 3, "paths": 2}}, "forms": [{"form": "A", "Si": {"neighbours_A": {"Cu": [2.48, 2.48, 2.48, 2.48, 2.51, 2.52, 2.52, 2.52, 2.52, 2.52, 2.53]}, "next_atom_beyond_those_A": 3.58, "Voronoi_volume_A3": 11.9, "from_the_nearest_Cu_site_A": 0.01, "Bader_charge_e": 0.11}, "emptiest_Cu_site_before_it_was_emptied": {"neighbours_A": {"Cu": [2.53, 2.53, 2.53, 2.53, 2.53, 2.53, 2.53, 2.53, 2.53, 2.53, 2.53, 2.53]}, "next_atom_beyond_those_A": 3.58, "Voronoi_volume_A3": 11.4}, "nearest_atom_to_that_site_now_A": 2.47, "Si_to_that_A": 2.52, "over_the_lowest_form_eV": {"r²SCAN": 0.0}}, {"form": "B", "Si": {"neighbours_A": {"Cu": [2.5, 2.5, 2.5, 2.5, 2.51, 2.51, 2.52, 2.52, 2.53, 2.53, 2.53, 2.53]}, "next_atom_beyond_those_A": 3.6, "Voronoi_volume_A3": 11.3, "from_the_nearest_Cu_site_A": 0.03, "Bader_charge_e": 0.09}, "emptiest_Cu_site_before_it_was_emptied": {"neighbours_A": {"Cu": [2.53, 2.53, 2.53, 2.53, 2.53, 2.53, 2.53, 2.53, 2.53, 2.53, 2.53, 2.53]}, "next_atom_beyond_those_A": 3.58, "Voronoi_volume_A3": 11.4}, "nearest_atom_to_that_site_now_A": 2.49, "Si_to_that_A": 3.54, "over_the_lowest_form_eV": {"r²SCAN": 0.04}}], "lowest_form_over_the_lowest_state_of_Si_here_eV": {"r²SCAN": 1.04, "PBEsol": 1.14, "RPBE": 0.91}, "main_hops": [{"hop": 1, "between_forms": ["A", "A"], "atoms_that_move_A": [["Cu", 2.42]], "Cu_at_the_top": {"neighbours_A": {"Si": [2.29], "Cu": [2.33, 2.35, 2.36, 2.67, 2.67, 2.76, 2.76]}, "next_atom_beyond_those_A": 3.26, "Voronoi_volume_A3": 14.3, "Bader_charge_e": 0.02}, "top_over_its_two_ends_eV": {"r²SCAN": [0.69, 0.69]}, "top_over_the_lowest_form_eV": {"r²SCAN": 0.69}}, {"hop": 2, "between_forms": ["A", "A"], "atoms_that_move_A": [["Si", 2.52]], "Si_at_the_top": {"neighbours_A": {"Cu": [2.28, 2.29, 2.29, 2.29, 2.72, 2.72, 2.72, 2.73]}, "next_atom_beyond_those_A": 3.33, "Voronoi_volume_A3": 14.1, "Bader_charge_e": 0.31}, "top_over_its_two_ends_eV": {"r²SCAN": [0.77, 0.77]}, "top_over_the_lowest_form_eV": {"r²SCAN": 0.77}}], "lowest_route_in_any_direction": {"hops_in_a_repeat": 4, "repeat_A": 2.53, "highest_hop": 2, "migration_barrier_eV": {"r²SCAN": 0.77, "PBEsol": 0.73, "RPBE": 0.65}}}, {"defect": "Si as an interstitial, or on a site beside an interstitial Cu atom", "not_calculated": "The learned potential put this defect's forms, and any routes that it found, over 1 eV above another's."}], "at_the_boundary": [{"defect": "Si on a site", "searched": {"PET-MAD": {"starts": 22, "forms": 7}, "r²SCAN": {"forms": 1}}, "forms": [{"form": "A", "Si": {"height_A": 1.16, "neighbours_A": {"Cu": [2.24, 2.37, 2.4, 2.4, 2.42, 2.44, 2.45, 2.59, 2.59, 2.78]}, "next_atom_beyond_those_A": 3.4, "Voronoi_volume_A3": 11.4, "from_the_nearest_Cu_site_A": 0.09, "Bader_charge_e": 0.18}, "over_the_lowest_form_eV": {"r²SCAN": 0.0}}], "lowest_form_over_the_lowest_state_of_Si_here_eV": {"r²SCAN": 0.0, "PBEsol": 0.0, "RPBE": 0.0}}, {"defect": "Si in place of Cu, with one Cu vacancy", "searched": {"PET-MAD": {"starts": 219, "forms": 186, "paths": 282}, "r²SCAN": {"forms": 24, "paths": 16, "further_tops_looked_at": 8}}, "forms": [{"form": "A", "Si": {"height_A": 1.18, "neighbours_A": {"Cu": [2.23, 2.34, 2.37, 2.39, 2.42, 2.44, 2.45, 2.5, 2.54, 2.88]}, "next_atom_beyond_those_A": 3.36, "Voronoi_volume_A3": 11.1, "from_the_nearest_Cu_site_A": 0.16, "Bader_charge_e": 0.18}, "emptiest_Cu_site_before_it_was_emptied": {"height_A": 1.13, "neighbours_A": {"Cu": [2.27, 2.4, 2.44, 2.44, 2.45, 2.45, 2.47, 2.62, 2.62, 2.7]}, "next_atom_beyond_those_A": 3.44, "Voronoi_volume_A3": 11.8}, "nearest_atom_to_that_site_now_A": 1.69, "Si_to_that_A": 3.56, "over_the_lowest_form_eV": {"r²SCAN": 0.0}}, {"form": "B", "Si": {"height_A": 1.18, "neighbours_A": {"Cu": [2.23, 2.34, 2.38, 2.39, 2.42, 2.44, 2.45, 2.51, 2.56, 2.85]}, "next_atom_beyond_those_A": 3.36, "Voronoi_volume_A3": 11.2, "from_the_nearest_Cu_site_A": 0.13, "Bader_charge_e": 0.18}, "emptiest_Cu_site_before_it_was_emptied": {"height_A": 1.13, "neighbours_A": {"Cu": [2.27, 2.4, 2.44, 2.44, 2.45, 2.45, 2.47, 2.62, 2.62, 2.7]}, "next_atom_beyond_those_A": 3.44, "Voronoi_volume_A3": 11.8}, "nearest_atom_to_that_site_now_A": 1.69, "Si_to_that_A": 3.57, "over_the_lowest_form_eV": {"r²SCAN": 0.0}}, {"form": "C", "Si": {"height_A": 1.15, "neighbours_A": {"Cu": [2.23, 2.36, 2.38, 2.4, 2.43, 2.44, 2.45, 2.55, 2.59, 2.74]}, "next_atom_beyond_those_A": 3.39, "Voronoi_volume_A3": 11.3, "from_the_nearest_Cu_site_A": 0.06, "Bader_charge_e": 0.2}, "emptiest_Cu_site_before_it_was_emptied": {"height_A": 1.13, "neighbours_A": {"Cu": [2.27, 2.4, 2.44, 2.44, 2.45, 2.45, 2.47, 2.62, 2.62, 2.7]}, "next_atom_beyond_those_A": 3.44, "Voronoi_volume_A3": 11.8}, "nearest_atom_to_that_site_now_A": 1.59, "Si_to_that_A": 4.23, "over_the_lowest_form_eV": {"r²SCAN": 0.05}}, {"form": "D", "Si": {"height_A": 1.18, "neighbours_A": {"Cu": [2.29, 2.33, 2.38, 2.43, 2.46, 2.47, 2.55, 2.6, 2.83]}, "next_atom_beyond_those_A": 2.95, "Voronoi_volume_A3": 12.3, "from_the_nearest_Cu_site_A": 0.89, "Bader_charge_e": 0.21}, "emptiest_Cu_site_before_it_was_emptied": {"height_A": 1.67, "neighbours_A": {"Cu": [2.45, 2.45, 2.47, 2.53, 2.53, 2.59, 2.6, 2.6, 2.6, 2.61, 2.61]}, "next_atom_beyond_those_A": 3.34, "Voronoi_volume_A3": 12.5}, "nearest_atom_to_that_site_now_A": 1.25, "Si_to_that_A": 1.59, "host_atoms_well_off_their_sites": 3, "over_the_lowest_form_eV": {"r²SCAN": 0.4}}, {"form": "E", "Si": {"height_A": 1.76, "neighbours_A": {"Cu": [2.4, 2.43, 2.45, 2.5, 2.5, 2.5, 2.52, 2.56, 2.58, 2.6, 2.63]}, "next_atom_beyond_those_A": 3.51, "Voronoi_volume_A3": 11.9, "from_the_nearest_Cu_site_A": 0.09, "Bader_charge_e": 0.14}, "emptiest_Cu_site_before_it_was_emptied": {"height_A": 1.13, "neighbours_A": {"Cu": [2.27, 2.4, 2.44, 2.44, 2.45, 2.45, 2.47, 2.62, 2.62, 2.7]}, "next_atom_beyond_those_A": 3.44, "Voronoi_volume_A3": 11.8}, "nearest_atom_to_that_site_now_A": 1.59, "Si_to_that_A": 4.36, "over_the_lowest_form_eV": {"r²SCAN": 0.43}}, {"form": "F", "Si": {"height_A": 1.61, "neighbours_A": {"Cu": [2.42, 2.45, 2.5, 2.51, 2.52, 2.53, 2.54, 2.57, 2.57, 2.61, 2.67]}, "next_atom_beyond_those_A": 3.15, "Voronoi_volume_A3": 12.1, "from_the_nearest_Cu_site_A": 0.09, "Bader_charge_e": 0.1}, "emptiest_Cu_site_before_it_was_emptied": {"height_A": 1.13, "neighbours_A": {"Cu": [2.27, 2.4, 2.44, 2.44, 2.45, 2.45, 2.47, 2.62, 2.62, 2.7]}, "next_atom_beyond_those_A": 3.44, "Voronoi_volume_A3": 11.8}, "nearest_atom_to_that_site_now_A": 1.71, "Si_to_that_A": 3.64, "over_the_lowest_form_eV": {"r²SCAN": 0.46}}, {"form": "G", "Si": {"height_A": 2.41, "neighbours_A": {"Cu": [2.32, 2.37, 2.39, 2.45, 2.52, 2.54, 2.58, 2.62, 2.7, 2.86]}, "next_atom_beyond_those_A": 2.94, "Voronoi_volume_A3": 12.1, "from_the_nearest_Cu_site_A": 0.38, "Bader_charge_e": 0.12}, "emptiest_Cu_site_before_it_was_emptied": {"height_A": 1.67, "neighbours_A": {"Cu": [2.45, 2.45, 2.47, 2.53, 2.53, 2.59, 2.6, 2.6, 2.6, 2.61, 2.61]}, "next_atom_beyond_those_A": 3.34, "Voronoi_volume_A3": 12.5}, "nearest_atom_to_that_site_now_A": 1.28, "Si_to_that_A": 4.25, "host_atoms_well_off_their_sites": 3, "over_the_lowest_form_eV": {"r²SCAN": 0.54}}, {"form": "H", "Si": {"height_A": 1.43, "neighbours_A": {"Cu": [2.31, 2.31, 2.35, 2.36, 2.37, 2.47, 2.51, 2.75, 2.82, 2.96]}, "next_atom_beyond_those_A": 3.46, "Voronoi_volume_A3": 12.4, "from_the_nearest_Cu_site_A": 0.69, "Bader_charge_e": 0.21}, "emptiest_Cu_site_before_it_was_emptied": {"height_A": 2.56, "neighbours_A": {"Cu": [2.44, 2.44, 2.51, 2.52, 2.52, 2.53, 2.53, 2.54, 2.57, 2.57, 2.59, 2.65]}, "next_atom_beyond_those_A": 3.46, "Voronoi_volume_A3": 11.5}, "nearest_atom_to_that_site_now_A": 1.8, "Si_to_that_A": 1.8, "host_atoms_well_off_their_sites": 1, "over_the_lowest_form_eV": {"r²SCAN": 0.64}}, {"form": "I", "Si": {"height_A": 1.75, "neighbours_A": {"Cu": [2.41, 2.42, 2.45, 2.48, 2.48, 2.51, 2.51, 2.54, 2.54, 2.54, 2.62]}, "next_atom_beyond_those_A": 3.31, "Voronoi_volume_A3": 11.5, "from_the_nearest_Cu_site_A": 0.19, "Bader_charge_e": 0.12}, "emptiest_Cu_site_before_it_was_emptied": {"height_A": 1.67, "neighbours_A": {"Cu": [2.45, 2.45, 2.47, 2.53, 2.53, 2.59, 2.6, 2.6, 2.6, 2.61, 2.61]}, "next_atom_beyond_those_A": 3.34, "Voronoi_volume_A3": 12.5}, "nearest_atom_to_that_site_now_A": 1.31, "Si_to_that_A": 4.97, "host_atoms_well_off_their_sites": 5, "over_the_lowest_form_eV": {"r²SCAN": 0.65}}], "lowest_form_over_the_lowest_state_of_Si_here_eV": {"r²SCAN": 0.39, "PBEsol": 0.39, "RPBE": 0.3}, "main_hops": [{"hop": 1, "between_forms": ["D", "F"], "atoms_that_move_A": [["Si", 1.57], ["Cu", 1.56], ["Cu", 1.28], ["Cu", 0.93], ["Cu", 0.86]], "Si_at_the_top": {"height_A": 1.11, "neighbours_A": {"Cu": [2.4, 2.41, 2.43, 2.44, 2.44, 2.5]}, "next_atom_beyond_those_A": 2.78, "Voronoi_volume_A3": 13.5, "Bader_charge_e": 0.17}, "top_over_its_two_ends_eV": {"r²SCAN": [0.15, 0.09]}, "top_over_the_lowest_form_eV": {"r²SCAN": 0.55}}, {"hop": 2, "between_forms": ["one that isn't listed", "one that isn't listed"], "atoms_that_move_A": [["Cu", 2.32], ["Cu", 2.24]], "Cu_at_the_top": {"height_A": 1.32, "neighbours_A": {"Si": [2.3], "Cu": [2.35, 2.41, 2.43, 2.45, 2.46, 2.53, 2.62, 2.71, 2.79, 2.97, 3.02]}, "next_atom_beyond_those_A": 3.57, "Voronoi_volume_A3": 11.7, "Bader_charge_e": -0.1}}, {"hop": 3, "between_forms": ["one that isn't listed", "one that isn't listed"], "atoms_that_move_A": [["Cu", 2.25], ["Cu", 2.21]], "Cu_at_the_top": {"height_A": 1.18, "neighbours_A": {"Cu": [2.31, 2.35, 2.41, 2.48, 2.49, 2.51, 2.63, 2.87]}, "next_atom_beyond_those_A": 2.93, "Voronoi_volume_A3": 13.4, "Bader_charge_e": 0.0}, "top_over_the_lowest_form_eV": {"r²SCAN": 0.59}}, {"hop": 4, "between_forms": ["one that isn't listed", "one that isn't listed"], "atoms_that_move_A": [["Cu", 1.43], ["Cu", 1.14], ["Cu", 0.88], ["Cu", 0.87]], "Cu_at_the_top": {"height_A": 1.16, "neighbours_A": {"Cu": [2.37, 2.4, 2.41, 2.49, 2.49, 2.51, 2.63, 2.75, 2.81, 2.9]}, "next_atom_beyond_those_A": 3.2, "Voronoi_volume_A3": 13.1, "Bader_charge_e": 0.02}, "top_over_the_lowest_form_eV": {"r²SCAN": 0.62}}, {"hop": 5, "between_forms": ["H", "A"], "atoms_that_move_A": [["Cu", 1.87]], "Cu_at_the_top": {"height_A": 1.51, "neighbours_A": {"Cu": [2.34, 2.34, 2.39, 2.42, 2.43, 2.5, 2.66, 2.84, 2.92], "Si": [2.61]}, "next_atom_beyond_those_A": 3.46, "Voronoi_volume_A3": 12.8, "Bader_charge_e": -0.03}, "top_over_its_two_ends_eV": {"r²SCAN": [0.01]}}, {"hop": 6, "between_forms": ["H", "G"], "atoms_that_move_A": [["Si", 1.54], ["Cu", 1.01], ["Cu", 0.88]], "Si_at_the_top": {"height_A": 1.44, "neighbours_A": {"Cu": [2.3, 2.32, 2.34, 2.38, 2.4, 2.46, 2.48, 2.63, 2.79, 2.91]}, "next_atom_beyond_those_A": 3.51, "Voronoi_volume_A3": 12.0, "Bader_charge_e": 0.19}, "top_over_its_two_ends_eV": {"r²SCAN": [0.01, 0.11]}}, {"hop": 7, "between_forms": ["I", "F"], "atoms_that_move_A": [["Cu", 1.38], ["Cu", 1.11], ["Cu", 0.87], ["Cu", 0.85], ["Cu", 0.81]], "Cu_at_the_top": {"height_A": 1.17, "neighbours_A": {"Cu": [2.37, 2.38, 2.44, 2.47, 2.49, 2.52, 2.61, 2.76, 2.84, 2.92]}, "next_atom_beyond_those_A": 3.17, "Voronoi_volume_A3": 13.1, "Bader_charge_e": 0.01}, "top_over_its_two_ends_eV": {"r²SCAN": [0.04, 0.23]}, "top_over_the_lowest_form_eV": {"r²SCAN": 0.69}}, {"hop": 8, "between_forms": ["E", "I"], "atoms_that_move_A": [["Cu", 1.29], ["Cu", 1.21], ["Cu", 0.82]], "Cu_at_the_top": {"neighbours_A": {"Cu": [2.5, 2.54, 2.54, 2.54, 2.59, 2.61, 2.62, 2.63, 2.64, 2.66, 2.68, 2.73]}, "next_atom_beyond_those_A": 3.55, "Voronoi_volume_A3": 12.5, "Bader_charge_e": 0.01}, "top_over_its_two_ends_eV": {"r²SCAN": [0.29, 0.07]}, "top_over_the_lowest_form_eV": {"r²SCAN": 0.72}}], "lowest_route_along_[001]": {"highest_hop": 6, "migration_barrier_eV": {"r²SCAN": 0.65, "PBEsol": 0.67, "RPBE": 0.58}}, "lowest_route_along_[1-20]": {"hops_in_a_repeat": 10, "repeat_A": {"[001]": 1.79, "[1-20]": 4.0}, "highest_hop": 8, "migration_barrier_eV": {"r²SCAN": 0.72, "PBEsol": 0.68, "RPBE": 0.64}}}, {"defect": "Si as an interstitial, or on a site beside an interstitial Cu atom", "searched": {"PET-MAD": {"starts": 154, "forms": 28, "paths": 141}, "r²SCAN": {"forms": 5, "paths": 5, "further_tops_looked_at": 3}}, "forms": [{"form": "A", "Si": {"height_A": 0.0, "neighbours_A": {"Cu": [2.24, 2.24, 2.31, 2.31, 2.31, 2.31, 2.36, 2.52, 2.53]}, "next_atom_beyond_those_A": 2.94, "Voronoi_volume_A3": 10.1, "from_the_nearest_Cu_site_A": 1.97, "Bader_charge_e": 0.31}, "over_the_lowest_form_eV": {"r²SCAN": 0.0}}, {"form": "B", "Si": {"height_A": 1.15, "neighbours_A": {"Cu": [2.25, 2.39, 2.4, 2.41, 2.41, 2.47, 2.47, 2.5, 2.62, 2.63]}, "next_atom_beyond_those_A": 3.44, "Voronoi_volume_A3": 11.4, "from_the_nearest_Cu_site_A": 0.09, "Bader_charge_e": 0.17}, "Cu_atom_farthest_off_a_site": {"height_A": 0.0, "neighbours_A": {"Cu": [2.26, 2.27, 2.34, 2.34, 2.34, 2.35, 2.38, 2.56, 2.57, 2.86, 2.87]}, "next_atom_beyond_those_A": 3.58, "Voronoi_volume_A3": 10.4, "from_the_nearest_Cu_site_A": 1.98}, "Si_to_that_A": 4.75, "host_atoms_well_off_their_sites": 1, "over_the_lowest_form_eV": {"r²SCAN": 0.05}}, {"form": "C", "Si": {"height_A": 1.18, "neighbours_A": {"Cu": [2.31, 2.31, 2.34, 2.39, 2.4, 2.42, 2.44, 2.58, 2.75, 2.75, 2.91]}, "next_atom_beyond_those_A": 3.38, "Voronoi_volume_A3": 11.3, "from_the_nearest_Cu_site_A": 0.18, "Bader_charge_e": 0.22}, "Cu_atom_farthest_off_a_site": {"height_A": 0.03, "neighbours_A": {"Cu": [2.27, 2.28, 2.34, 2.35, 2.36, 2.38, 2.57, 2.58, 2.8, 2.9], "Si": [2.31]}, "next_atom_beyond_those_A": 3.59, "Voronoi_volume_A3": 10.4, "from_the_nearest_Cu_site_A": 1.96}, "Si_to_that_A": 2.31, "host_atoms_well_off_their_sites": 1, "over_the_lowest_form_eV": {"r²SCAN": 0.16}}, {"form": "D", "Si": {"height_A": 0.0, "neighbours_A": {"Cu": [2.44, 2.52, 2.52, 2.58, 2.58, 2.58, 2.58, 2.73, 2.74, 2.77, 2.77, 3.0, 3.01]}, "next_atom_beyond_those_A": 3.52, "Voronoi_volume_A3": 13.2, "from_the_nearest_Cu_site_A": 0.11, "Bader_charge_e": 0.1}, "Cu_atom_farthest_off_a_site": {"height_A": 0.0, "neighbours_A": {"Cu": [2.25, 2.25, 2.38, 2.38, 2.4, 2.4, 2.49, 2.51], "Si": [2.44]}, "next_atom_beyond_those_A": 3.1, "Voronoi_volume_A3": 10.7, "from_the_nearest_Cu_site_A": 1.83}, "Si_to_that_A": 2.44, "host_atoms_well_off_their_sites": 1, "over_the_lowest_form_eV": {"r²SCAN": 0.68}}], "lowest_form_over_the_lowest_state_of_Si_here_eV": {"r²SCAN": 0.21, "PBEsol": 0.21, "RPBE": 0.14}, "main_hops": [{"hop": 1, "between_forms": ["C", "one that isn't listed"], "atoms_that_move_A": [["Cu", 2.07], ["Cu", 2.06]], "Cu_at_the_top": {"height_A": 0.37, "neighbours_A": {"Si": [2.26], "Cu": [2.27, 2.37, 2.47, 2.47, 2.48, 2.5, 2.57, 2.79]}, "next_atom_beyond_those_A": 3.04, "Voronoi_volume_A3": 11.9, "Bader_charge_e": -0.11}, "top_over_the_lowest_form_eV": {"r²SCAN": 0.56}}, {"hop": 2, "between_forms": ["A", "C"], "atoms_that_move_A": [["Si", 2.13], ["Cu", 2.11]], "Si_at_the_top": {"height_A": 0.44, "neighbours_A": {"Cu": [2.22, 2.24, 2.33, 2.4, 2.48, 2.49, 2.49, 2.5]}, "next_atom_beyond_those_A": 2.85, "Voronoi_volume_A3": 11.6, "Bader_charge_e": 0.26}, "top_over_its_two_ends_eV": {"r²SCAN": [0.49]}}, {"hop": 3, "between_forms": ["A", "one that isn't listed"], "atoms_that_move_A": [["Si", 2.12], ["Cu", 2.11]], "Si_at_the_top": {"height_A": 0.43, "neighbours_A": {"Cu": [2.22, 2.24, 2.33, 2.4, 2.48, 2.49, 2.49, 2.5]}, "next_atom_beyond_those_A": 2.85, "Voronoi_volume_A3": 11.6, "Bader_charge_e": 0.26}, "top_over_the_lowest_form_eV": {"r²SCAN": 0.66}}, {"hop": 4, "between_forms": ["A", "D"], "atoms_that_move_A": [["Si", 2.52], ["Cu", 2.34]], "Si_at_the_top": {"height_A": 0.0, "neighbours_A": {"Cu": [2.24, 2.25, 2.26, 2.38, 2.38, 2.54, 2.54, 2.56]}, "next_atom_beyond_those_A": 2.97, "Voronoi_volume_A3": 12.1, "Bader_charge_e": 0.39}, "top_over_its_two_ends_eV": {"r²SCAN": [1.16, 0.47]}, "top_over_the_lowest_form_eV": {"r²SCAN": 1.16}}], "lowest_route_along_[001]": {"hops_in_a_repeat": 3, "repeat_A": {"[001]": 3.58, "[1-20]": 0.0}, "highest_hop": 3, "migration_barrier_eV": {"r²SCAN": 0.66, "PBEsol": 0.63, "RPBE": 0.6}}, "lowest_route_along_[1-20]": {"hops_in_a_repeat": 2, "repeat_A": {"[001]": 1.79, "[1-20]": 4.0}, "highest_hop": 4, "migration_barrier_eV": {"r²SCAN": 1.16, "PBEsol": 1.19, "RPBE": 1.04}}}], "result": {"in the perfect crystal": {"carried_in_r²SCAN_by": "Si in place of Cu, with one Cu vacancy", "activation_energy_eV": {"r²SCAN": 1.82, "PBEsol": 1.87, "RPBE": 1.56}}, "along [001]": {"carried_in_r²SCAN_by": "Si as an interstitial, or on a site beside an interstitial Cu atom", "activation_energy_eV": {"r²SCAN": 0.87, "PBEsol": 0.84, "RPBE": 0.74}}, "along [1-20]": {"carried_in_r²SCAN_by": "Si in place of Cu, with one Cu vacancy", "activation_energy_eV": {"r²SCAN": 1.11, "PBEsol": 1.08, "RPBE": 0.94}}, "segregation_energy_eV_negative_if_bound": {"r²SCAN": -0.38, "PBEsol": -0.38, "RPBE": -0.35}, "easiest_top_over_the_lowest_state_in_the_perfect_crystal_eV": {"r²SCAN": 0.49, "PBEsol": 0.46, "RPBE": 0.39}, "easiest_direction_less_the_perfect_crystal_eV": {"r²SCAN": -0.95, "PBEsol": -1.02, "RPBE": -0.82}, "agreement": "The methods agree on the sign. In r²SCAN, PBEsol and RPBE the activation energy is lower along the boundary. They span 0.20 eV, or 20% of the largest.", "with_the_segregation_energy_counted": {"about": "That difference plus the segregation energy is the change in the activation energy of the flux of Si, while it's dilute and in equilibrium with the perfect crystal. A strongly bound one soon fills its sites, and then gains less.", "easiest_direction_less_the_perfect_crystal_eV": {"r²SCAN": -1.33, "PBEsol": -1.4, "RPBE": -1.17}, "agreement": "The methods agree on the sign. In r²SCAN, PBEsol and RPBE that flux has a lower activation energy along the boundary. They span 0.23 eV, or 16% of the largest."}, "log10_rates": {"about": "The common logarithm of (kT/h) exp(−E/kT), per second, with that activation energy as E. The prefactor is assumed, and entropies and correlation are left out, so it may be off by a few powers of ten.", "at_100_C": {"easiest direction": {"r²SCAN": 1.1, "PBEsol": 1.5, "RPBE": 2.9, "spread": 1.8}, "perfect crystal": {"r²SCAN": -11.7, "PBEsol": -12.4, "RPBE": -8.2, "spread": 4.2}}, "at_400_C": {"easiest direction": {"r²SCAN": 6.6, "PBEsol": 6.9, "RPBE": 7.6, "spread": 1.0}, "perfect crystal": {"r²SCAN": -0.5, "PBEsol": -0.9, "RPBE": 1.5, "spread": 2.4}}}}, "structures": {"of": "Si as an interstitial, or on a site beside an interstitial Cu atom, at the boundary, relaxed in r²SCAN", "cell_A": [[10.727, 0.0, 0.0], [3.5757, 7.9954, 0.0], [0.0, 0.0, 24.6857]], "boundary_at_z_A": 12.34, "symbols": "Cu Cu Cu Cu Cu Cu Cu Cu Cu Cu Cu Cu Cu Cu Cu Cu Cu Cu Cu Cu Cu Cu Cu Cu Cu Cu Cu Cu Cu Cu Cu Cu Cu Cu Cu Cu Cu Cu Cu Cu Cu Cu Cu Cu Cu Cu Cu Cu Cu Cu Cu Cu Cu Cu Cu Cu Cu Cu Cu Cu Cu Cu Cu Cu Cu Cu Cu Cu Cu Cu Cu Cu Cu Cu Cu Cu Cu Cu Cu Cu Cu Cu Cu Cu Cu Cu Cu Cu Cu Cu Cu Cu Cu Cu Cu Cu Cu Cu Cu Cu Cu Cu Cu Cu Cu Cu Cu Cu Cu Cu Cu Cu Cu Cu Cu Cu Cu Cu Cu Cu Cu Cu Cu Cu Cu Cu Cu Cu Cu Cu Cu Cu Cu Cu Cu Cu Cu Cu Cu Cu Cu Cu Cu Cu Cu Cu Cu Cu Cu Cu Cu Cu Cu Cu Cu Cu Cu Cu Cu Cu Cu Cu Cu Cu Cu Cu Cu Cu Cu Cu Cu Cu Cu Cu Cu Cu Cu Cu Cu Cu Si", "lowest_form_A": [[-0.89, 3.9, 0.0], [0.89, 2.36, 1.13], [2.68, 0.77, 1.67], [2.68, 0.77, 23.01], [0.89, 2.36, 23.55], [2.68, 3.9, 0.0], [4.47, 2.36, 1.13], [6.26, 0.77, 1.67], [6.26, 0.77, 23.01], [4.47, 2.36, 23.55], [0.89, 7.9, 0.0], [2.68, 6.36, 1.13], [4.47, 4.77, 1.67], [4.47, 4.77, 23.01], [2.68, 6.36, 23.55], [6.26, 3.9, 0.0], [8.04, 2.36, 1.13], [9.83, 0.77, 1.67], [9.83, 0.77, 23.01], [8.04, 2.36, 23.55], [4.47, 7.9, 0.0], [6.26, 6.36, 1.13], [8.04, 4.77, 1.67], [8.04, 4.77, 23.01], [6.26, 6.36, 23.55], [8.04, 7.9, 0.0], [9.83, 6.36, 1.13], [11.62, 4.77, 1.67], [11.62, 4.77, 23.01], [9.83, 6.36, 23.55], [-0.89, 3.2, 2.55], [0.9, 1.56, 3.4], [0.89, 3.98, 4.14], [-0.9, 2.38, 4.94], [0.9, 0.77, 5.78], [0.88, 3.18, 6.52], [2.68, 1.57, 7.37], [0.89, -0.03, 8.18], [0.85, 2.38, 8.88], [2.68, 0.74, 9.79], [-0.92, 3.19, 10.61], [0.79, 1.55, 11.17], [2.68, -0.16, 12.34], [0.79, 1.56, 13.52], [-0.92, 3.18, 14.07], [2.68, 0.74, 14.9], [0.85, 2.38, 15.8], [0.89, -0.04, 16.51], [2.68, 1.57, 17.31], [0.88, 3.17, 18.17], [0.9, 0.77, 18.91], [-0.9, 2.38, 19.74], [0.89, 3.98, 20.55], [0.9, 1.56, 21.29], [-0.89, 3.2, 22.14], [2.68, 3.2, 2.56], [4.47, 1.56, 3.4], [4.47, 3.98, 4.14], [2.68, 2.38, 4.96], [4.47, 0.78, 5.77], [4.49, 3.18, 6.52], [6.27, 1.57, 7.34], [4.47, -0.02, 8.18], [4.51, 2.38, 8.89], [6.29, 0.73, 9.74], [2.68, 3.25, 10.37], [4.57, 1.56, 11.17], [6.29, 0.01, 12.34], [4.56, 1.56, 13.52], [2.68, 3.25, 14.31], [6.29, 0.73, 14.95], [4.51, 2.38, 15.8], [4.47, -0.02, 16.51], [6.27, 1.56, 17.35], [4.48, 3.18, 18.16], [4.47, 0.78, 18.91], [2.68, 2.38, 19.72], [4.47, 3.98, 20.55], [4.47, 1.56, 21.29], [2.68, 3.2, 22.13], [0.89, 7.2, 2.55], [2.68, 5.57, 3.39], [2.69, 7.98, 4.15], [0.89, 6.38, 4.95], [2.68, 4.78, 5.73], [2.69, 7.16, 6.54], [4.49, 5.58, 7.34], [2.68, 3.99, 8.07], [2.68, 6.36, 8.91], [4.49, 4.76, 9.72], [0.89, 7.16, 10.64], [2.67, 5.58, 11.2], [4.44, 4.0, 12.34], [2.67, 5.58, 13.49], [0.89, 7.16, 14.04], [4.49, 4.76, 14.97], [2.67, 6.36, 15.78], [2.68, 3.98, 16.62], [4.48, 5.58, 17.35], [2.68, 7.16, 18.15], [2.68, 4.78, 18.95], [0.89, 6.38, 19.74], [2.68, 7.97, 20.54], [2.68, 5.56, 21.3], [0.89, 7.2, 22.13], [6.26, 3.2, 2.55], [8.05, 1.56, 3.39], [8.04, 3.98, 4.14], [6.26, 2.38, 4.94], [8.04, 0.77, 5.76], [8.04, 3.17, 6.53], [9.82, 1.56, 7.34], [8.04, -0.05, 8.14], [8.05, 2.38, 8.91], [9.8, 0.72, 9.73], [6.29, 3.19, 10.62], [8.05, 1.58, 11.2], [9.8, -0.01, 12.34], [8.05, 1.58, 13.48], [6.29, 3.18, 14.07], [9.8, 0.72, 14.95], [8.04, 2.38, 15.78], [8.04, -0.06, 16.54], [9.82, 1.56, 17.35], [8.04, 3.17, 18.16], [8.04, 0.76, 18.93], [6.26, 2.38, 19.74], [8.04, 3.98, 20.55], [8.04, 1.56, 21.3], [6.26, 3.2, 22.14], [4.47, 7.2, 2.55], [6.26, 5.56, 3.39], [6.26, 7.98, 4.15], [4.48, 6.38, 4.95], [6.26, 4.78, 5.76], [6.26, 7.18, 6.55], [8.04, 5.58, 7.35], [6.28, 3.98, 8.15], [6.27, 6.4, 8.93], [8.05, 4.76, 9.76], [4.45, 7.14, 10.63], [6.25, 5.56, 11.2], [8.05, 4.03, 12.34], [6.25, 5.56, 13.48], [4.45, 7.14, 14.05], [8.05, 4.75, 14.93], [6.27, 6.39, 15.76], [6.28, 3.98, 16.54], [8.04, 5.57, 17.34], [6.26, 7.18, 18.14], [6.26, 4.78, 18.93], [4.48, 6.38, 19.74], [6.26, 7.98, 20.54], [6.26, 5.56, 21.3], [4.47, 7.2, 22.13], [8.04, 7.2, 2.55], [9.83, 5.56, 3.39], [9.83, 7.98, 4.14], [8.04, 6.38, 4.95], [9.82, 4.78, 5.75], [9.82, 7.17, 6.54], [11.61, 5.57, 7.32], [9.81, 3.97, 8.14], [9.83, 6.38, 8.92], [11.59, 4.76, 9.71], [8.07, 7.15, 10.65], [9.86, 5.57, 11.21], [11.64, 4.0, 12.34], [9.85, 5.56, 13.48], [8.07, 7.14, 14.04], [11.59, 4.76, 14.98], [9.83, 6.37, 15.77], [9.81, 3.97, 16.55], [11.61, 5.56, 17.36], [9.82, 7.17, 18.15], [9.82, 4.77, 18.93], [8.04, 6.38, 19.74], [9.83, 7.98, 20.54], [9.83, 5.56, 21.29], [8.04, 7.2, 22.13], [2.68, 2.19, 12.34]], "top_of_the_easiest_route_A": [[-0.89, 3.9, 0.0], [0.89, 2.36, 1.13], [2.68, 0.77, 1.67], [2.68, 0.77, 23.01], [0.89, 2.36, 23.55], [2.68, 3.9, 0.0], [4.47, 2.36, 1.13], [6.26, 0.77, 1.67], [6.26, 0.77, 23.01], [4.47, 2.36, 23.55], [0.89, 7.9, 0.0], [2.68, 6.36, 1.13], [4.47, 4.77, 1.67], [4.47, 4.77, 23.01], [2.68, 6.36, 23.55], [6.26, 3.9, 0.0], [8.04, 2.36, 1.13], [9.83, 0.77, 1.67], [9.83, 0.77, 23.01], [8.04, 2.36, 23.55], [4.47, 7.9, 0.0], [6.26, 6.36, 1.13], [8.04, 4.77, 1.67], [8.04, 4.77, 23.01], [6.26, 6.36, 23.55], [8.04, 7.9, 0.0], [9.83, 6.36, 1.13], [11.62, 4.77, 1.67], [11.62, 4.77, 23.01], [9.83, 6.36, 23.55], [-0.89, 3.22, 2.56], [0.89, 1.6, 3.4], [0.89, 4.03, 4.15], [-0.9, 2.44, 4.97], [0.88, 0.85, 5.78], [0.89, 3.26, 6.57], [2.66, 1.68, 7.4], [0.88, 0.1, 8.2], [0.87, 2.5, 9.04], [2.66, 0.9, 9.8], [-1.01, 3.47, 10.41], [-0.38, 1.93, 11.95], [2.78, -0.24, 12.53], [0.93, 1.19, 13.69], [-0.82, 3.02, 14.13], [2.76, 0.56, 15.04], [0.9, 2.24, 15.85], [0.9, -0.17, 16.53], [2.7, 1.46, 17.37], [0.9, 3.08, 18.18], [0.9, 0.69, 18.92], [-0.89, 2.31, 19.75], [0.9, 3.93, 20.55], [0.9, 1.52, 21.3], [-0.89, 3.18, 22.13], [2.68, 3.22, 2.56], [4.46, 1.6, 3.4], [4.46, 4.03, 4.14], [2.67, 2.44, 4.97], [4.46, 0.85, 5.78], [4.46, 3.26, 6.53], [6.25, 1.66, 7.36], [4.45, 0.09, 8.18], [4.5, 2.51, 8.9], [6.24, 0.85, 9.78], [2.76, 3.43, 10.45], [4.48, 1.73, 11.22], [6.25, 0.08, 12.36], [4.42, 1.45, 13.5], [2.62, 3.02, 14.08], [6.26, 0.64, 14.93], [4.49, 2.24, 15.79], [4.52, -0.17, 16.57], [6.27, 1.46, 17.36], [4.48, 3.08, 18.16], [4.48, 0.69, 18.94], [2.69, 2.31, 19.75], [4.48, 3.93, 20.55], [4.47, 1.52, 21.3], [2.68, 3.18, 22.13], [0.89, 7.23, 2.55], [2.68, 5.6, 3.39], [2.68, 8.03, 4.15], [0.89, 6.45, 4.95], [2.67, 4.86, 5.75], [2.68, 7.27, 6.56], [4.47, 5.69, 7.33], [2.68, 4.11, 8.12], [2.7, 6.52, 8.95], [4.5, 4.94, 9.71], [0.9, 7.29, 10.66], [2.74, 5.71, 11.22], [4.46, 4.04, 12.36], [2.62, 5.41, 13.51], [0.82, 7.03, 14.11], [4.47, 4.54, 14.92], [2.67, 6.22, 15.79], [2.69, 3.83, 16.55], [4.48, 5.45, 17.33], [2.69, 7.07, 18.15], [2.7, 4.69, 18.93], [0.9, 6.31, 19.75], [2.69, 7.92, 20.54], [2.69, 5.52, 21.3], [0.9, 7.18, 22.14], [6.26, 3.22, 2.56], [8.05, 1.6, 3.4], [8.04, 4.03, 4.14], [6.25, 2.44, 4.96], [8.04, 0.85, 5.79], [8.03, 3.27, 6.53], [9.83, 1.68, 7.39], [8.03, 0.07, 8.19], [8.0, 2.51, 8.9], [9.82, 0.89, 9.78], [6.24, 3.31, 10.62], [8.0, 1.72, 11.19], [9.74, -0.27, 12.55], [8.12, 1.46, 13.47], [6.28, 3.0, 13.98], [9.79, 0.57, 15.02], [8.04, 2.24, 15.78], [8.02, -0.17, 16.56], [9.82, 1.45, 17.37], [8.04, 3.07, 18.16], [8.04, 0.68, 18.94], [6.26, 2.31, 19.75], [8.04, 3.92, 20.55], [8.05, 1.52, 21.3], [6.26, 3.18, 22.14], [4.47, 7.22, 2.55], [6.25, 5.6, 3.39], [6.25, 8.03, 4.15], [4.46, 6.45, 4.95], [6.25, 4.86, 5.75], [6.24, 7.27, 6.55], [8.02, 5.69, 7.34], [6.25, 4.1, 8.14], [6.22, 6.55, 8.95], [7.97, 4.94, 9.73], [4.46, 7.46, 10.79], [6.2, 5.68, 11.23], [8.12, 3.99, 12.34], [6.32, 5.39, 13.5], [4.48, 6.87, 14.11], [8.08, 4.57, 14.95], [6.29, 6.21, 15.78], [6.27, 3.83, 16.52], [8.05, 5.44, 17.36], [6.27, 7.07, 18.14], [6.26, 4.68, 18.92], [4.48, 6.31, 19.73], [6.26, 7.92, 20.54], [6.26, 5.52, 21.29], [4.47, 7.18, 22.13], [8.04, 7.23, 2.55], [9.83, 5.6, 3.39], [9.83, 8.03, 4.15], [8.04, 6.45, 4.95], [9.83, 4.86, 5.75], [9.82, 7.26, 6.55], [11.62, 5.69, 7.34], [9.82, 4.11, 8.1], [9.81, 6.5, 8.94], [11.62, 4.93, 9.73], [8.01, 7.3, 10.66], [9.81, 5.75, 11.24], [11.63, 4.08, 12.23], [9.87, 5.4, 13.5], [8.13, 7.0, 14.09], [11.61, 4.61, 15.0], [9.84, 6.23, 15.8], [9.83, 3.83, 16.57], [11.62, 5.45, 17.37], [9.84, 7.06, 18.18], [9.83, 4.68, 18.95], [8.04, 6.31, 19.74], [9.84, 7.92, 20.56], [9.83, 5.52, 21.3], [8.04, 7.18, 22.13], [2.1, 1.9, 11.91]]}, "run_times": ["search for forms and paths on the learned potential PET-MAD, 18 runs (107 to 181 atoms): 2 to 3,763 s each on 8 vCPUs (AMD EPYC).", "search for forms and paths on the learned potential PET-MAD, 2 runs (179 to 181 atoms): 3,219 to 3,259 s each on 16 vCPUs (AMD EPYC).", "r²SCAN relaxations of forms, paths and saddles in the DFT code, 56 runs (179 to 181 atoms): 123 to 3,026 s each on 16 vCPUs (AMD EPYC, Intel Xeon).", "r²SCAN single point, with a search for lower electronic states, in the DFT code, 31 runs (107 to 181 atoms): 30 to 73 s each on one H200.", "PBEsol stresses of the perfect crystal, for its lattice, in the DFT code (1 atoms): 4 s on 16 vCPUs (AMD EPYC).", "PBEsol single point, with a search for lower electronic states, in the DFT code, 6 runs (180 to 181 atoms): 25 to 31 s each on one H200.", "RPBE stresses of the perfect crystal, for its lattice, in the DFT code (1 atoms): 5 s on 16 vCPUs (AMD EPYC).", "RPBE single point, with a search for lower electronic states, in the DFT code, 6 runs (180 to 181 atoms): 26 to 39 s each on one H200.", "PBEsol single point, with a search for lower electronic states, in the DFT code, 7 runs (179 to 180 atoms): 526 to 895 s each on 16 vCPUs (AMD EPYC, Intel Xeon).", "RPBE single point, with a search for lower electronic states, in the DFT code, 7 runs (179 to 180 atoms): 472 to 945 s each on 16 vCPUs (AMD EPYC, Intel Xeon).", "r²SCAN single point, with a search for lower electronic states, in the DFT code, 2 runs (108 to 180 atoms): 371 to 819 s each on 16 vCPUs (AMD EPYC).", "r²SCAN relaxations of forms, paths and saddles in the DFT code, 5 runs (107 to 108 atoms): 242 to 568 s each on 8 vCPUs (AMD EPYC, Intel Xeon).", "PBEsol single point, with a search for lower electronic states, in the DFT code, 5 runs (107 to 108 atoms): 311 to 605 s each on 8 vCPUs (AMD EPYC, Intel Xeon).", "RPBE single point, with a search for lower electronic states, in the DFT code, 5 runs (107 to 108 atoms): 339 to 707 s each on 8 vCPUs (AMD EPYC, Intel Xeon)."]}